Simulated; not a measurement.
{"material": "C2/c GdNbO₄(22-1) on C2/c BiO₂(111)", "family": "junctions of semiconductors and insulators", "design": {"substrate": "BiO2", "film": "GdNbO4", "fit": 1}, "method": "One abrupt interface between two stoichiometric slabs in vacuum, at 0 K, with the film strained to the substrate. Indices are on the axes of each space group's standard setting. Each crystal was relaxed beforehand in r²SCAN+rVV10 in VASP. The learned potential PET-MAD ranked its faces and endings, and with D3 chose the arrangement, and but for magnetic metals and some other magnets set the film's thinning and inner displacements and each slab's far face, which DFT holds as they are. r²SCAN+rVV10 in our DFT code (PAW, 480 eV, dipole correction) relaxed up to 6 Å on each side of the interface, and the same atoms of each slab alone, for up to three pairs of endings. The values are those of the pair with the highest work of separation less the cost of its two cuts, which is the potential's less what the bare slabs gain in DFT. Band edges are those of the unstrained bulk crystals in HSE06, plus any spin–orbit shift from r²SCAN in VASP, lined up by the atoms' potentials in each slab's middle, and followed to the interface along any field there.", "check_against_measurements": {"summary": "The valence offsets were compared with published measurements on 103 pairs, whatever face was measured, and the conduction offsets on 40, many of them derived from measured gaps. They were 0.91 and 0.93 eV off (root mean square). Half of the valence offsets were within 0.38 eV, but 19 missed by over 1 eV, and the worst by 3.9 eV. Sorted afterwards, those with a face that is said to be made neutral by a partly filled plane, or with a warning of a field, did no better than predicting no change, and those with a gap of over 6 eV were about 1.2 eV off. The work and the dipole are unchecked. About a fifth of the library was added after this comparison: most of its magnets, ordered alloys and semimetals, every crystal of over 24 atoms, and those with Pr, Nd or a noble gas.", "properties": {"valence offset": {"bar": "missed, with a mean error in a change of 0.92 eV, against a bar of 0.35 and 1.76 for predicting no change", "least_change_taken_as_resolved": "0.95 eV"}, "conduction offset": {"bar": "missed, with a mean error in a change of 0.70 eV, against a bar of 0.35 and 1.42 for predicting no change", "least_change_taken_as_resolved": "0.95 eV"}}}, "known_limit": "Where our DFT code holds a lanthanide's 4f shell in the core, it uses pslibrary's PAW files with an added f projector. That projector was set by agreement with VASP, so a repeat in VASP isn't wholly independent. Our DFT code often warns that a k-mesh, which is shifted off Γ, lacks the crystal's symmetry. For 107 bulk crystals with that warning, the HSE06 gaps were within 0.1 eV of VASP's. Its effect on the slabs is untested.", "warnings": ["The 4f electrons of Gd are held in the core, as for a trivalent atom, by pslibrary's PAW files with an added f projector that was set by agreement with VASP.", "Nothing tests how far the two crystals would react in time, or whether this interface could be grown. Other faces, endings or oxygen contents can give very different values."], "substrate": {"formula": "BiO2", "space_group": "C2/c", "lattice_lengths_A": [12.357, 5.165, 5.562], "face": "(111)", "cells_in_the_ending": 1, "outer_planes_before_relaxing": "O₂, O at 0.5 Å, Bi₄O₂ at 1.3 Å, O at 2.1 Å", "on_the_relaxed_bare_face": "each element's outermost atom lies at a depth of 0.0 Å for O and 1.1 Å for Bi", "hse06_gap_eV": 2.31, "r2scan_rvv10_gap_without_spin_orbit_coupling_eV": 1.63, "spin_orbit_coupling_included": true, "bare_ionisation_energy_eV": 8.35, "bare_electron_affinity_eV": 6.04}, "film": {"formula": "GdNbO4", "space_group": "C2/c", "lattice_lengths_A": [7.089, 11.015, 5.095], "face": "(22-1)", "cells_in_the_ending": 1, "outer_planes_before_relaxing": "O, O₃ at 1.1 Å, Gd₂Nb₂ at 1.7 Å, O₃ at 2.3 Å", "on_the_relaxed_bare_face": "each element's outermost atom lies at a depth of 0.0 Å for O, 1.6 Å for Nb and 1.8 Å for Gd", "note": "The lattice lengths are the unstrained crystal's, and the bare levels the strained film's.", "hse06_gap_eV": 5.19, "r2scan_rvv10_gap_without_spin_orbit_coupling_eV": 4.12, "spin_orbit_coupling_included": true, "bare_ionisation_energy_eV": 8.01, "bare_electron_affinity_eV": 2.83}, "fit": "1 cell of GdNbO₄(22-1) on 1 of BiO₂(111), with [1-10] along [1-10], in 50.8 Å² and 156 atoms; the film is strained by +2.6% and −1.1% in the plane and −0.3% along its normal", "values": {"valence_offset_eV": -0.32, "conduction_offset_eV": 2.55, "work_of_separation_J_per_m2": 1.66, "shortest_distance_across_A": 2.13, "interface_dipole_eV": -0.66, "alignment": "straddling (type I), with the lower conduction edge in BiO₂ and the higher valence edge in BiO₂"}, "standard_errors": {}, "definitions": {"valence_offset_eV": "The film's valence edge less the substrate's.", "conduction_offset_eV": "The film's conduction edge less the substrate's.", "work_of_separation_J_per_m2": "The energy to part the interface into two relaxed slabs, with the film still strained.", "shortest_distance_across_A": "The shortest distance between an atom of the substrate and one of the film.", "interface_dipole_eV": "How far joining raises the film's levels against the substrate's, from where a common vacuum level puts them."}, "search": ["the learned potential PET-MAD, with D3's dispersion, relaxed 32 placings, and has a work of separation of 1.63 J/m² for this one", "BiO₂ ends, before relaxing and in one cell of its face, in O₂, O at 0.5 Å, Bi₄O₂ at 1.3 Å, O at 2.1 Å", "GdNbO₄ ends, before relaxing and in one cell of its face, in O, O₃ at 1.1 Å, Gd₂Nb₂ at 1.7 Å, O₃ at 2.3 Å", "the potential has no spin, and was given Y in place of Gd"], "other_endings": [], "bonding": "shortest distance across 2.13 Å (O–Bi, the film's atom first); contacts within 1.17 times their covalent radii and 0.7 Å of both atoms' shortest: O–Bi 3.9 per nm² at 2.13–2.28 Å, Gd–O 3.9 per nm² at 2.22–2.29 Å, Nb–O 2.0 per nm² at 2.29 Å", "structure": {"cell_A": [[6.696, 0.0, 0.0], [-0.362, 7.582, 0.0], [0.0, 0.0, 53.76]], "symbols": "O O O Bi O Bi Bi O Bi O O O O O O Bi O Bi Bi O Bi O O O O O O Bi O Bi Bi O Bi O O O O O O Bi O Bi Bi O Bi O O O O O O Bi O Bi Bi O Bi O O O O O O Bi O Bi Bi O Bi O O O O O O O Nb Gd Gd Nb O O O O O O O O Nb Gd Gd Nb O O O O O O O O Nb Gd Gd Nb O O O O O O O O Nb Gd Gd Nb O O O O O O O O Nb Gd Gd Nb O O O O O O O O Nb Gd Gd Nb O O O O O O O O Nb Gd Gd Nb O O O O", "substrate_atoms": 72, "positions_from_the_learned_potential_A": [[4.37, 3.75, 6.81], [0.99, 4.73, 6.61], [0.34, 1.89, 7.06], [2.56, 5.42, 7.9], [1.5, 7.32, 7.64], [6.23, 3.76, 7.69], [6.55, 0.06, 7.95], [4.57, 0.09, 7.4], [3.26, 1.81, 7.8], [5.79, 5.64, 8.67], [5.11, 2.53, 8.99], [1.48, 3.65, 9.04], [0.04, 0.52, 9.95], [3.19, 1.21, 9.95], [2.0, 5.99, 10.28], [5.0, 2.18, 11.11], [3.67, 3.93, 11.05], [1.81, 0.25, 11.16], [1.6, 4.03, 11.13], [6.22, 4.14, 11.17], [4.91, 5.88, 11.18], [1.18, 2.1, 11.94], [0.02, 6.81, 12.27], [3.51, 0.03, 12.42], [1.73, 4.62, 13.16], [4.85, 5.41, 13.31], [4.06, 2.55, 13.65], [-0.03, 6.34, 14.4], [5.69, 0.49, 14.41], [3.43, 4.4, 14.45], [3.62, 0.61, 14.45], [1.54, 0.73, 14.49], [0.2, 2.46, 14.5], [2.81, 6.25, 15.25], [2.02, 3.39, 15.59], [5.14, 4.18, 15.74], [3.72, 1.19, 16.48], [0.15, 1.99, 16.63], [5.69, 6.71, 16.96], [1.96, 2.92, 17.72], [0.63, 4.65, 17.72], [5.43, 0.98, 17.76], [5.25, 4.77, 17.76], [3.17, 4.89, 17.81], [1.83, 6.62, 17.81], [4.8, 2.83, 18.57], [3.64, 7.55, 18.9], [0.43, 0.76, 19.05], [5.35, 5.35, 19.79], [1.78, 6.15, 19.94], [0.99, 3.28, 20.28], [3.59, 7.06, 21.0], [2.61, 1.2, 21.05], [0.36, 5.14, 21.08], [0.54, 1.35, 21.08], [5.16, 1.45, 21.13], [3.81, 3.17, 21.11], [-0.26, 7.0, 21.89], [5.62, 4.09, 22.17], [1.99, 4.94, 22.42], [0.68, 1.94, 23.14], [3.71, 2.69, 23.21], [2.63, 7.45, 23.78], [5.52, 3.6, 24.29], [4.17, 5.31, 24.23], [2.35, 1.74, 24.48], [2.12, 5.54, 24.44], [0.06, 5.63, 24.43], [5.48, 7.35, 24.35], [1.79, 3.63, 25.31], [0.87, 0.73, 25.62], [4.09, 1.82, 25.65], [6.09, 3.42, 47.15], [4.4, 5.92, 46.14], [2.14, 3.83, 46.08], [1.75, 7.2, 45.9], [2.72, 5.54, 45.52], [6.13, 7.19, 45.3], [2.88, 1.77, 45.3], [6.41, 3.49, 45.46], [0.58, 1.78, 45.04], [0.24, 5.27, 44.76], [4.67, 3.09, 44.74], [4.47, 0.23, 44.24], [2.86, 5.23, 43.68], [2.55, 2.1, 43.19], [-0.06, 7.55, 43.14], [-0.05, 3.43, 42.82], [0.8, 1.75, 42.6], [4.24, 3.63, 42.52], [0.89, 5.5, 42.46], [4.22, 7.4, 42.41], [5.1, 5.73, 42.08], [5.15, 1.55, 41.83], [2.49, 7.13, 41.78], [2.27, 3.99, 41.25], [1.01, 1.44, 40.81], [0.42, 5.92, 40.25], [4.83, 3.87, 40.21], [4.52, 7.3, 39.98], [5.38, 5.62, 39.66], [2.06, 7.5, 39.56], [5.77, 1.82, 39.53], [2.45, 3.71, 39.43], [3.32, 2.02, 39.11], [3.0, 5.45, 38.88], [0.72, 3.41, 38.84], [0.49, 0.31, 38.28], [5.56, 5.34, 37.84], [5.34, 2.24, 37.28], [3.05, 0.19, 37.24], [2.74, 3.62, 37.01], [3.6, 1.94, 36.69], [0.28, 3.82, 36.59], [3.63, 5.73, 36.56], [0.67, 0.03, 36.46], [1.17, 5.93, 36.14], [1.22, 1.77, 35.91], [5.27, 7.31, 35.87], [5.04, 4.21, 35.31], [3.78, 1.66, 34.87], [3.19, 6.14, 34.32], [0.9, 4.09, 34.28], [0.59, 7.52, 34.04], [1.46, 5.84, 33.72], [5.19, 0.14, 33.62], [1.85, 2.04, 33.59], [5.22, 3.93, 33.49], [6.08, 2.24, 33.17], [5.77, 5.67, 32.94], [3.48, 3.63, 32.9], [3.26, 0.53, 32.34], [1.63, 5.56, 31.9], [1.37, 2.49, 31.35], [5.82, 0.38, 31.36], [5.51, 3.83, 31.05], [6.34, 2.11, 30.73], [3.01, 4.02, 30.62], [-0.28, 5.91, 30.67], [3.42, 0.23, 30.53], [3.93, 6.1, 30.22], [3.98, 2.0, 30.05], [1.31, 7.53, 30.03], [1.18, 4.54, 29.3], [6.42, 1.72, 28.92], [6.01, 6.42, 28.55], [3.71, 4.34, 28.23], [3.62, 0.14, 28.28], [4.28, 6.14, 27.92], [1.33, 0.24, 27.77], [4.47, 2.31, 27.74], [1.28, 4.02, 27.48], [2.12, 2.34, 27.66], [1.92, 5.81, 26.71], [6.24, 3.71, 27.02], [4.81, 6.7, 26.28]], "relaxed_positions_A": [[4.37, 3.75, 6.81], [0.99, 4.73, 6.61], [0.34, 1.89, 7.06], [2.56, 5.42, 7.9], [1.5, 7.32, 7.64], [6.23, 3.76, 7.69], [6.55, 0.06, 7.95], [4.57, 0.09, 7.4], [3.26, 1.81, 7.8], [5.79, 5.64, 8.67], [5.11, 2.53, 8.99], [1.48, 3.65, 9.04], [0.04, 0.52, 9.95], [3.19, 1.21, 9.95], [2.0, 5.99, 10.28], [5.0, 2.18, 11.11], [3.67, 3.93, 11.05], [1.81, 0.25, 11.16], [1.6, 4.03, 11.13], [6.22, 4.14, 11.17], [4.91, 5.88, 11.18], [1.18, 2.1, 11.94], [0.02, 6.81, 12.27], [3.51, 0.03, 12.42], [1.73, 4.62, 13.16], [4.85, 5.41, 13.31], [4.06, 2.55, 13.65], [-0.03, 6.34, 14.4], [5.69, 0.49, 14.41], [3.43, 4.4, 14.45], [3.62, 0.61, 14.45], [1.54, 0.73, 14.49], [0.2, 2.46, 14.5], [2.81, 6.25, 15.25], [2.02, 3.39, 15.59], [5.14, 4.18, 15.74], [3.72, 1.19, 16.48], [0.15, 1.99, 16.63], [5.69, 6.71, 16.96], [1.96, 2.92, 17.72], [0.63, 4.65, 17.72], [5.43, 0.98, 17.76], [5.25, 4.77, 17.76], [3.17, 4.89, 17.81], [1.83, 6.62, 17.81], [4.8, 2.83, 18.57], [3.64, 7.55, 18.9], [0.43, 0.76, 19.05], [5.35, 5.35, 19.79], [1.78, 6.15, 19.94], [0.99, 3.28, 20.28], [3.58, 7.07, 21.01], [2.61, 1.2, 21.03], [0.35, 5.14, 21.09], [0.54, 1.36, 21.08], [5.16, 1.46, 21.12], [3.8, 3.18, 21.11], [-0.27, 7.0, 21.87], [5.61, 4.11, 22.17], [1.99, 4.96, 22.41], [0.67, 1.94, 23.12], [3.69, 2.71, 23.2], [2.62, 7.45, 23.77], [5.5, 3.6, 24.3], [4.15, 5.3, 24.29], [2.33, 1.75, 24.47], [2.11, 5.54, 24.45], [0.04, 5.64, 24.43], [5.46, 7.36, 24.38], [1.77, 3.63, 25.3], [0.85, 0.73, 25.6], [4.09, 1.83, 25.62], [6.09, 3.4, 47.21], [4.39, 5.9, 46.21], [2.14, 3.81, 46.14], [1.75, 7.18, 45.96], [2.71, 5.52, 45.58], [6.13, 7.17, 45.36], [2.88, 1.75, 45.36], [6.4, 3.47, 45.52], [0.58, 1.75, 45.1], [0.24, 5.24, 44.82], [4.67, 3.07, 44.8], [4.46, 0.2, 44.3], [2.86, 5.2, 43.74], [2.55, 2.08, 43.25], [-0.07, 7.53, 43.2], [-0.05, 3.41, 42.88], [0.79, 1.73, 42.66], [4.24, 3.61, 42.58], [0.88, 5.47, 42.52], [4.21, 7.38, 42.47], [5.1, 5.7, 42.14], [5.15, 1.53, 41.89], [2.49, 7.1, 41.84], [2.27, 3.97, 41.31], [1.01, 1.41, 40.87], [0.42, 5.9, 40.31], [4.83, 3.85, 40.27], [4.52, 7.28, 40.04], [5.38, 5.6, 39.72], [2.06, 7.48, 39.62], [5.77, 1.8, 39.59], [2.45, 3.69, 39.49], [3.31, 2.0, 39.17], [3.0, 5.43, 38.94], [0.71, 3.38, 38.9], [0.49, 0.29, 38.34], [5.56, 5.32, 37.9], [5.33, 2.22, 37.35], [3.05, 0.17, 37.31], [2.73, 3.6, 37.07], [3.6, 1.92, 36.75], [0.28, 3.8, 36.65], [3.63, 5.7, 36.62], [0.66, 0.0, 36.52], [1.17, 5.9, 36.2], [1.22, 1.75, 35.97], [5.27, 7.29, 35.93], [5.04, 4.19, 35.37], [3.77, 1.63, 34.93], [3.19, 6.12, 34.38], [0.9, 4.07, 34.34], [0.59, 7.5, 34.1], [1.45, 5.82, 33.79], [5.19, 0.12, 33.68], [1.84, 2.02, 33.65], [5.22, 3.91, 33.55], [6.08, 2.22, 33.24], [5.77, 5.65, 33.0], [3.48, 3.6, 32.96], [3.26, 0.51, 32.41], [1.63, 5.54, 31.96], [1.36, 2.48, 31.37], [5.79, 0.37, 31.38], [5.5, 3.8, 31.08], [6.33, 2.1, 30.77], [3.01, 4.02, 30.67], [-0.29, 5.9, 30.72], [3.42, 0.22, 30.59], [3.93, 6.1, 30.23], [3.98, 1.98, 30.08], [1.3, 7.54, 30.09], [1.18, 4.56, 29.3], [6.44, 1.74, 28.95], [5.99, 6.42, 28.57], [3.72, 4.35, 28.24], [3.6, 0.14, 28.31], [4.27, 6.16, 27.94], [1.32, 0.23, 27.79], [4.49, 2.3, 27.75], [1.28, 4.03, 27.49], [2.12, 2.36, 27.66], [1.94, 5.81, 26.71], [6.24, 3.74, 27.01], [4.82, 6.77, 26.32]], "largest_force_eV_per_A": 0.049}, "run_times": ["structure search with the learned potential PET-MAD and D3 (156 atoms): 622 s on 16 vCPUs (AMD EPYC).", "r²SCAN+rVV10 potentials and edges of a bulk crystal in our DFT code (12 atoms): 20 s on 16 vCPUs (AMD EPYC).", "HSE06 band edges of a bulk crystal in our DFT code (12 atoms): 13 s on 16 vCPUs (AMD EPYC).", "r²SCAN+rVV10 potentials and edges of a bulk crystal in our DFT code (12 atoms): 18 s on 16 vCPUs (AMD EPYC).", "HSE06 band edges of a bulk crystal in our DFT code (12 atoms): 48 s on 16 vCPUs (AMD EPYC).", "r²SCAN+rVV10 relaxation of a slab in our DFT code, 2 runs (84 to 156 atoms): 321 to 3,033 s each on 16 vCPUs (Intel Xeon).", "r²SCAN+rVV10 single point of a slab in our DFT code, 2 runs (84 to 156 atoms): 163 to 1,438 s each on 16 vCPUs (Intel Xeon).", "r²SCAN+rVV10 relaxation of a slab in our DFT code (72 atoms): 72 s on 16 vCPUs (Intel Xeon).", "r²SCAN+rVV10 single point of a slab in our DFT code (72 atoms): 52 s on 16 vCPUs (Intel Xeon)."]}